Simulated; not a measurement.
{"series": "Pairs of C on a site of Si with a defect on a site of Si in β-Si3N4, at the charge +1", "what_changes": "the partner", "about": "These values are gathered from the members' own records, and the series may have further members that aren't given here. A pair of members is compared in the methods that have both. The methods disagree on it if two put it in opposite orders, each by more than any stated margin, and it's otherwise too close to tell if one is within that margin. Signs are counted likewise. A percentage is null where the mean size is within the margin. Agreement between methods doesn't show that they're right.", "quantities": [{"quantity": "the relaxation volume with the Fermi level tied to the conduction band's edge, in Å³", "methods_and_checks": ["Plane-wave PAW DFT, from supercells' stresses, with each method on its own lattice. Against measurements, and as a share of their mean size, HSE06 missed the volumes of 12 dopants in Si, Ge, GaAs and diamond by 20% on average, the pressure shifts of 16 levels in Si, Ge, GaAs and InP by 19%, and the traceless dipoles of 6 defects in Si and diamond by 26%, with every clear sign right. Most of those levels' shifts are largely the band's own. No other host was checked, and so no oxide or nitride."], "members": [{"member": "B on a site of Si", "HSE06": -8.2, "DD-r²SCAN": -7.9, "r²SCAN": -8.1}, {"member": "C on a site of Si", "HSE06": -13.2, "DD-r²SCAN": -12.8, "r²SCAN": -12.8}, {"member": "Hf on a site of Si", "HSE06": 9.0, "DD-r²SCAN": 9.1, "r²SCAN": 9.0}, {"member": "P on a site of Si", "HSE06": -5.7, "DD-r²SCAN": -5.6, "r²SCAN": -5.5}, {"member": "Ti on a site of Si", "HSE06": 4.2, "DD-r²SCAN": 4.3, "r²SCAN": 4.5}], "agreement": {"margin": 0.7, "all methods": {"on_each_member's_sign": {"agree": 5, "disagree": 0}, "on_each_pair's_order": {"agree": 10, "disagree": 0}}, "DD-r²SCAN against HSE06": {"on_each_member's_sign": {"agree": 5, "disagree": 0}, "on_each_pair's_order": {"agree": 10, "disagree": 0}, "mean_difference": 0.2, "mean_absolute_difference_as_percent_of_the_mean_size": 2.5, "mean_absolute_difference_in_changes_between_members_as_percent_of_their_mean_size": 1.4}, "r²SCAN against HSE06": {"on_each_member's_sign": {"agree": 5, "disagree": 0}, "on_each_pair's_order": {"agree": 10, "disagree": 0}, "mean_difference": 0.2, "mean_absolute_difference_as_percent_of_the_mean_size": 2.5, "mean_absolute_difference_in_changes_between_members_as_percent_of_their_mean_size": 1.8}}}]}